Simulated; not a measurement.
{"formula": "Fr2HgCl4", "space_group": "I4/mmm", "property": "relaxed structure and formation energy", "method": {"name": "r²SCAN+rVV10", "program": "dft", "known_error": "On compounds with a large volume per atom in our tests, it missed measured formation enthalpies by 0.06 eV per atom and volumes by 1.7% on average."}, "notes": ["A learned potential took the relaxation's first steps, and DFT finished it. No distortion of lower symmetry was looked for, except any that an order of spins or orbitals brings, so the crystal may be unstable against one.", "The values with spin–orbit coupling rest on a further run, with no atom moved. All the others leave it out.", "The hull is built from a list of measured and predicted phases of these elements, in the same method. Most of those were relaxed by a learned potential and then loosely by DFT, which in a few left the potential's cell as it was.", "A label such as Cl1 counts that element's sites, in the structure's order.", "The formation energy is relative to bcc Fr (a calculated form, as the solid has never been made), solid Hg and Cl₂ molecules.", "Nearly all the compounds of Fr from which the hull is built are copies of like elements' compounds, so a missing competing phase is likelier than usual.", "Francium has no stable isotope, so this crystal is radioactive.", "The gap of a halide in r²SCAN+rVV10 is typically 25 to 35% too narrow, by our tests."], "values": {"formation_energy_eV_per_atom": -1.709, "energy_above_hull_meV_per_atom": 0, "band_gap_eV": 1.86, "gap_is_direct": false, "least_direct_gap_eV": 3.06, "density_g_per_cm3": 5.34, "volume_Å3_per_atom": 35.0, "magnetic_order": "none", "formation_energy_with_spin_orbit_eV_per_atom": -1.704, "band_gap_with_spin_orbit_eV": 1.81, "least_direct_gap_with_spin_orbit_eV": 2.97, "dimensions_of_bonding": 3, "is_polar": false, "nearest_neighbours_Å": {"Hg–Cl": 2.61, "Fr–Cl": 3.51}, "neighbours": {"Fr": "9 Cl (1 at 3.51, 4 at 3.59 and 4 at 3.80 Å)", "Hg": "6 Cl (2 at 2.61 and 4 at 2.68 Å) [HgCl₆ octahedron]", "Cl1": "2 Hg at 2.68 Å (180° apart) and 4 Fr at 3.59 Å", "Cl2": "1 Hg at 2.61 Å and 5 Fr (1 at 3.51 and 4 at 3.80 Å)"}, "lowest_mixture_of_other_formulas": [{"formula": "FrHgCl3", "space_group": "P3_2", "share_of_atoms": 0.714, "formation_energy_eV_per_atom": -1.484, "structure_is_by_analogy": true}, {"formula": "FrCl", "space_group": "Pm-3m", "share_of_atoms": 0.286, "formation_energy_eV_per_atom": -2.266, "structure_is_by_analogy": true}], "energy_above_that_mixture_meV_per_atom": -2}, "structure": {"cell": {"a": 5.365, "c": 17.023}, "sites": [["Fr", "4e", 0, 0, 0.3596], ["Hg", "2a", 0, 0, 0], ["Cl", "4c", 0, 0.5, 0], ["Cl", "4e", 0, 0, 0.1533]], "relaxed_in": "r²SCAN+rVV10", "before_relaxation": {"source": "a guess, made by putting other elements into another crystal's structure, with its cell estimated from like compounds, by learned potentials and a fit to DFT's volumes", "space_group": "I4/mmm", "cell": {"a": 5.492, "c": 17.056}, "sites": [["Fr", "4e", 0, 0, 0.3627], ["Hg", "2a", 0, 0, 0], ["Cl", "4c", 0, 0.5, 0], ["Cl", "4e", 0, 0, 0.1549]]}}, "notes_on_the_results": {"notes": ["Through its 6 Cl, Hg shares corners with 4 Hg (Hg–Cl–Hg 180°). That count leaves out Fr.", "Another structure of this formula, one built by analogy with a form of Cs₂HgCl₄, in space group P2_1/c, lies 16 meV per atom above the crystal.", "The relaxed crystal is itself among the listed phases, one built by analogy with a form of Cs₂CdCl₄.", "No moments survive from a start with parallel spins.", "The band gap is indirect, from the zone-boundary point k = (0.5, 0.5, 0) to Γ. The least direct gap lies at Γ. Here k is in the reciprocal axes of the conventional cell."]}, "run_times": {"relaxation_and_ground_state": ["The learned potential PET-MAD, first guess at the structure, which DFT may not use (7 atoms): 10 s on 4 vCPUs (Intel Xeon).", "r²SCAN+rVV10 single point, 3 runs (7 atoms): from 19 s (147 k-points) to 43 s (36 k-points, spin-polarised) on 4 vCPUs (Intel Xeon), summing to 85 s.", "r²SCAN+rVV10 relaxation (7 atoms, 36 k-points, 7 steps): 2.1 min on 4 vCPUs (Intel Xeon).", "r²SCAN+rVV10 single point with band energies, 3 runs (7 atoms, 36 k-points): from 22 s (bands at 10 k-points) to 31 s (bands at 50 k-points) on 4 vCPUs (Intel Xeon), summing to 82 s.", "r²SCAN+rVV10+SOC single point with band energies (7 atoms, 32 k-points, bands at 10 k-points): 37 s on 16 vCPUs (Intel Xeon).", "Together these used 30 vCPU-minutes."]}}